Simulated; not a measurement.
{"material": "Pm-3m ErMg(110) on Fm-3m KCl(100)", "family": "metals on semiconductors and insulators", "design": {"substrate": "KCl", "film": "ErMg", "fit": 1}, "method": "One abrupt interface between two stoichiometric slabs in vacuum, at 0 K, with the film strained to the substrate. Each crystal was relaxed beforehand in r²SCAN+rVV10 in VASP. The learned potential PET-MAD ranked its faces and endings, and with D3 chose the arrangement, and but for a ferromagnet set the film's thinning and inner displacements and each slab's far face, which DFT holds as they are. r²SCAN+rVV10 in our DFT code (PAW, 480 eV, dipole correction) relaxed up to 6 Å on each side of the interface, and the same atoms of each slab alone, for up to three pairs of endings. The values are those of the pair with the highest work of separation less what its two cuts cost in the potential. Band edges are those of the unstrained bulk crystals in HSE06, plus any spin–orbit shift from r²SCAN in VASP, lined up by the atoms' potentials in each slab's middle, and followed to the interface along any field there.", "check_against_measurements": {"summary": "The barriers were compared with published measurements on 249 pairs, whatever face was measured and with a pair's two barriers related by its measured gap, and were 0.45 eV off for electrons and 0.53 for holes (root mean square), with the largest misses on wide gaps. Their differences between two substrates under one metal beat predicting none, though for electrons only narrowly without the gaps of over 5 eV, but those between two metals on one substrate didn't: they were 0.44 eV off against 0.38, though 70% of those measured at 0.2 eV or more had the right sign. The works were compared with those of 62 pairs, mostly from liquid drops on ceramics or glass and then raised by 28% (the median by which the solid metals' calculated surface energies exceed their liquids' measured surface tensions), and were 0.76 J/m² too high on average, most of all on nitrides, SiC and diamond, and their differences were worse than predicting none (1.04 against 0.54 J/m²). The dipole is unchecked. Where two metals' barriers were calculated to differ by 0.65 eV or more, the measured difference was typically a third of that, so a ranking of metals is the calculation's, and may not hold in real contacts. The 25 electron barriers that were calculated at 0.6 eV or less, with 1.5 eV or more for holes, were 0.5 eV too low on average. About a fifth of the library was added after this comparison: most of its magnets, ordered alloys and semimetals, every crystal of over 24 atoms, and those with Pr, Nd or a noble gas. Eleven electron barriers with those metals, seven of them Cr's, were then 0.77 eV off, or 0.43 without Cr on BN, which was 2.2 eV too low. Three more were stopped unfinished.", "properties": {"electron barrier": {"bar": "missed, with an error in a change of substrate of 0.63 eV, against a bar of 0.40 and 1.31 for predicting no change", "least_change_taken_as_resolved": "0.65 eV"}, "hole barrier": {"bar": "missed, with an error in a change of substrate of 0.80 eV, against a bar of 0.40 and 1.71 for predicting no change", "least_change_taken_as_resolved": "0.8 eV"}}, "failed": {"a barrier's change between two metals on one substrate": "an error of 0.44 eV, against a bar of 0.40 and 0.38 for predicting no change", "work of separation": "an error in a change of 1.04 J/m², against a bar of 0.45 and 0.54 for predicting no change"}}, "known_limit": "Against measurements of liquid metals on crystals with a gap, this method's works of separation did worse than predicting no change. They are those of ideal, clean faces, and can be many times the measured ones, above all on diamond, SiC and nitrides. Where our DFT code holds a lanthanide's 4f shell in the core, it uses pslibrary's PAW files with an added f projector. That projector was set by agreement with VASP, so a repeat in VASP isn't wholly independent. Our DFT code often warns that a k-mesh, which is shifted off Γ, lacks the crystal's symmetry. For 107 bulk crystals with that warning, the HSE06 gaps were within 0.1 eV of VASP's. Its effect on the slabs is untested.", "warnings": ["The 4f electrons of Er are held in the core, as for a trivalent atom.", "Nothing tests whether the two crystals would react, or whether this interface could be grown. Other faces, endings or oxygen contents can give very different values."], "caution": "Some of these results are doubtful; see the notes after them.", "substrate": {"formula": "KCl", "space_group": "Fm-3m", "lattice_lengths_A": [6.24, 6.24, 6.24], "face": "(100)", "cells_in_the_ending": 1, "outer_planes_before_relaxing": "KCl, KCl at 3.1 Å", "hse06_gap_eV": 6.59, "spin_orbit_coupling_included": false, "bare_ionisation_energy_eV": 7.09, "bare_electron_affinity_eV": 0.49}, "film": {"formula": "ErMg", "space_group": "Pm-3m", "lattice_lengths_A": [3.749, 3.749, 3.749], "face": "(110)", "cells_in_the_ending": 1, "outer_planes_before_relaxing": "ErMg, ErMg at 2.7 Å", "bare_work_function_eV": 3.84}, "fit": "6 cells of ErMg(110) on 6 of KCl(100), with [1-12] along [011], in 116.8 Å² and 132 atoms; the film is strained by +1.9% and −3.9% in the plane and +0.9% along its normal", "values": {"electron_barrier_eV": 1.07, "hole_barrier_eV": 5.53, "work_of_separation_J_per_m2": 0.3, "shortest_distance_across_A": 2.84, "interface_dipole_eV": 2.28}, "standard_errors": {}, "definitions": {"electron_barrier_eV": "The substrate's conduction edge less the Fermi level.", "hole_barrier_eV": "The Fermi level less the substrate's valence edge.", "work_of_separation_J_per_m2": "The energy to part the interface into two relaxed slabs, with the film still strained.", "shortest_distance_across_A": "The shortest distance between an atom of the substrate and one of the film.", "interface_dipole_eV": "How far joining raises the film's levels against the substrate's, from where a common vacuum level puts them."}, "search": ["the learned potential PET-MAD, with D3's dispersion, relaxed 32 placings, and has a work of separation of 0.33 J/m² for this one", "KCl ends, before relaxing and in one cell of its face, in KCl, KCl at 3.1 Å", "ErMg ends, before relaxing and in one cell of its face, in ErMg, ErMg at 2.7 Å", "the potential has no spin, and was given Y in place of Er"], "other_endings": [], "bonding": "shortest distance across 2.84 Å (Er–Cl, the film's atom first); contacts within 1.17 times their covalent radii and 0.7 Å of both atoms' shortest: Er–Cl 3.4 per nm² at 2.84–2.91 Å, Mg–K 3.4 per nm² at 3.70–3.99 Å, Er–K 1.7 per nm² at 3.80–3.98 Å", "structure": {"cell_A": [[8.825, 0.0, 0.0], [0.0, 13.238, 0.0], [0.0, 0.0, 43.2]], "symbols": "K Cl K Cl K Cl K Cl K Cl K Cl K Cl K Cl K Cl K Cl K Cl K Cl K Cl K Cl K Cl K Cl K Cl K Cl K Cl K Cl K Cl K Cl K Cl K Cl K Cl K Cl K Cl K Cl K Cl K Cl K Cl K Cl K Cl K Cl K Cl K Cl Er Mg Er Mg Er Mg Er Mg Er Mg Er Mg Er Mg Er Mg Er Mg Er Mg Er Mg Er Mg Er Mg Er Mg Er Mg Er Mg Er Mg Er Mg Er Mg Er Mg Er Mg Er Mg Er Mg Er Mg Er Mg Er Mg Er Mg Er Mg Er Mg Er Mg", "substrate_atoms": 72, "positions_from_the_learned_potential_A": [[2.21, 2.21, 6.57], [8.82, 0.0, 6.54], [0.01, 0.01, 9.66], [2.21, 2.21, 9.66], [2.21, 2.21, 12.78], [0.0, 0.0, 12.78], [0.0, 0.0, 15.9], [2.21, 2.21, 15.9], [2.23, 2.17, 18.98], [8.82, 13.23, 19.11], [0.02, 13.23, 22.22], [2.42, 2.22, 22.7], [2.21, 6.62, 6.57], [8.82, 4.41, 6.54], [0.01, 4.42, 9.66], [2.21, 6.62, 9.66], [2.21, 6.62, 12.78], [0.0, 4.41, 12.78], [0.0, 4.41, 15.9], [2.21, 6.62, 15.9], [2.18, 6.64, 18.87], [0.08, 4.4, 19.15], [8.75, 4.29, 22.29], [1.92, 7.04, 23.65], [2.21, 11.03, 6.57], [8.82, 8.83, 6.54], [0.01, 8.83, 9.66], [2.21, 11.03, 9.66], [2.21, 11.03, 12.78], [0.0, 8.83, 12.78], [0.0, 8.83, 15.9], [2.21, 11.03, 15.9], [2.21, 11.03, 18.94], [8.81, 8.82, 19.11], [8.69, 8.94, 22.27], [2.17, 10.95, 21.95], [6.62, 2.21, 6.57], [4.41, 0.0, 6.54], [4.42, 0.01, 9.66], [6.62, 2.21, 9.66], [6.62, 2.21, 12.78], [4.41, 0.0, 12.78], [4.41, 0.0, 15.9], [6.62, 2.21, 15.9], [6.62, 2.22, 18.93], [4.42, 13.22, 19.08], [4.41, 13.16, 22.2], [6.62, 2.14, 21.93], [6.62, 6.62, 6.57], [4.41, 4.41, 6.54], [4.42, 4.42, 9.66], [6.62, 6.62, 9.66], [6.62, 6.62, 12.78], [4.41, 4.41, 12.78], [4.41, 4.41, 15.9], [6.62, 6.62, 15.9], [6.64, 6.58, 18.94], [4.34, 4.44, 19.13], [4.61, 4.41, 22.23], [6.7, 6.62, 21.96], [6.62, 11.03, 6.57], [4.41, 8.83, 6.54], [4.42, 8.83, 9.66], [6.62, 11.03, 9.66], [6.62, 11.03, 12.78], [4.41, 8.83, 12.78], [4.41, 8.83, 15.9], [6.62, 11.03, 15.9], [6.62, 11.03, 18.98], [4.41, 8.79, 19.08], [4.4, 8.78, 22.15], [6.48, 10.99, 22.68], [3.12, 1.98, 36.47], [6.06, 0.88, 36.66], [4.57, 13.02, 33.94], [4.58, 3.1, 33.82], [3.11, 2.0, 31.17], [6.05, 0.9, 31.17], [4.58, 13.01, 28.36], [4.5, 3.03, 28.42], [3.04, 1.98, 25.43], [6.06, 0.92, 25.74], [3.12, 8.6, 36.47], [6.06, 7.49, 36.66], [4.57, 6.4, 33.94], [4.58, 9.72, 33.82], [3.11, 8.62, 31.17], [6.05, 7.51, 31.17], [4.59, 6.4, 28.44], [4.63, 9.75, 28.38], [3.07, 8.57, 25.81], [6.02, 7.5, 25.72], [6.06, 4.19, 36.47], [0.18, 3.08, 36.66], [7.51, 1.99, 33.94], [7.52, 5.3, 33.82], [6.05, 4.21, 31.17], [0.16, 3.1, 31.17], [7.5, 1.95, 28.51], [7.54, 5.28, 28.52], [6.08, 4.15, 25.96], [0.15, 3.08, 25.88], [6.06, 10.8, 36.47], [0.18, 9.7, 36.66], [7.51, 8.61, 33.94], [7.52, 11.92, 33.82], [6.05, 10.82, 31.17], [0.16, 9.72, 31.17], [7.51, 8.55, 28.42], [7.44, 11.78, 28.46], [6.08, 10.83, 25.45], [0.18, 9.8, 25.94], [0.18, 6.39, 36.47], [3.12, 5.29, 36.66], [1.63, 4.2, 33.94], [1.64, 7.51, 33.82], [0.16, 6.41, 31.17], [3.11, 5.31, 31.17], [1.64, 4.25, 28.43], [1.64, 7.54, 28.47], [0.19, 6.39, 25.84], [3.18, 5.2, 25.82], [0.18, 13.01, 36.47], [3.12, 11.91, 36.66], [1.63, 10.82, 33.94], [1.64, 0.89, 33.82], [0.16, 13.03, 31.17], [3.11, 11.93, 31.17], [1.66, 10.86, 28.51], [1.73, 1.02, 28.47], [0.16, 13.04, 26.11], [3.06, 11.85, 25.73]], "relaxed_positions_A": [[2.21, 2.21, 6.57], [8.82, 0.0, 6.54], [0.01, 0.01, 9.66], [2.21, 2.21, 9.66], [2.21, 2.21, 12.78], [0.0, 0.0, 12.78], [0.0, 0.0, 15.9], [2.21, 2.21, 15.9], [2.22, 2.16, 19.12], [8.83, 13.22, 19.06], [0.07, 13.18, 22.32], [2.41, 2.21, 22.68], [2.21, 6.62, 6.57], [8.82, 4.41, 6.54], [0.01, 4.42, 9.66], [2.21, 6.62, 9.66], [2.21, 6.62, 12.78], [0.0, 4.41, 12.78], [0.0, 4.41, 15.9], [2.21, 6.62, 15.9], [2.19, 6.65, 18.94], [0.09, 4.41, 19.09], [8.76, 4.27, 22.33], [1.87, 7.11, 23.8], [2.21, 11.03, 6.57], [8.82, 8.83, 6.54], [0.01, 8.83, 9.66], [2.21, 11.03, 9.66], [2.21, 11.03, 12.78], [0.0, 8.83, 12.78], [0.0, 8.83, 15.9], [2.21, 11.03, 15.9], [2.21, 11.02, 18.93], [8.82, 8.81, 19.06], [8.7, 8.95, 22.3], [2.2, 10.93, 21.87], [6.62, 2.21, 6.57], [4.41, 0.0, 6.54], [4.42, 0.01, 9.66], [6.62, 2.21, 9.66], [6.62, 2.21, 12.78], [4.41, 0.0, 12.78], [4.41, 0.0, 15.9], [6.62, 2.21, 15.9], [6.63, 2.21, 18.94], [4.43, 13.22, 19.02], [4.41, 13.17, 22.2], [6.7, 2.06, 21.86], [6.62, 6.62, 6.57], [4.41, 4.41, 6.54], [4.42, 4.42, 9.66], [6.62, 6.62, 9.66], [6.62, 6.62, 12.78], [4.41, 4.41, 12.78], [4.41, 4.41, 15.9], [6.62, 6.62, 15.9], [6.64, 6.58, 18.96], [4.34, 4.43, 19.1], [4.7, 4.31, 22.28], [6.71, 6.61, 21.91], [6.62, 11.03, 6.57], [4.41, 8.83, 6.54], [4.42, 8.83, 9.66], [6.62, 11.03, 9.66], [6.62, 11.03, 12.78], [4.41, 8.83, 12.78], [4.41, 8.83, 15.9], [6.62, 11.03, 15.9], [6.62, 11.03, 19.11], [4.42, 8.79, 19.05], [4.4, 8.75, 22.21], [6.47, 10.99, 22.69], [3.1, 1.99, 36.4], [6.04, 0.89, 36.59], [4.55, 13.04, 33.87], [4.56, 3.11, 33.76], [3.09, 2.01, 31.1], [6.03, 0.91, 31.1], [4.56, 13.04, 28.28], [4.49, 3.06, 28.44], [3.01, 2.0, 25.52], [6.06, 1.01, 25.67], [3.1, 8.61, 36.4], [6.04, 7.51, 36.59], [4.55, 6.42, 33.87], [4.56, 9.73, 33.76], [3.09, 8.63, 31.1], [6.03, 7.53, 31.1], [4.57, 6.43, 28.39], [4.62, 9.76, 28.4], [3.09, 8.59, 25.9], [6.03, 7.55, 25.69], [6.04, 4.2, 36.4], [0.16, 3.1, 36.59], [7.5, 2.01, 33.87], [7.5, 5.32, 33.76], [6.03, 4.22, 31.1], [0.15, 3.12, 31.1], [7.49, 1.97, 28.46], [7.52, 5.28, 28.54], [6.05, 4.22, 26.03], [0.1, 3.14, 25.86], [6.04, 10.82, 36.4], [0.16, 9.72, 36.59], [7.5, 8.62, 33.87], [7.5, 11.94, 33.76], [6.03, 10.84, 31.1], [0.15, 9.74, 31.1], [7.51, 8.55, 28.39], [7.44, 11.8, 28.46], [6.07, 10.86, 25.5], [0.15, 9.82, 25.94], [0.16, 6.41, 36.4], [3.1, 5.3, 36.59], [1.61, 4.21, 33.87], [1.62, 7.53, 33.76], [0.15, 6.43, 31.1], [3.09, 5.32, 31.1], [1.62, 4.28, 28.39], [1.63, 7.57, 28.49], [0.15, 6.41, 25.95], [3.13, 5.22, 25.76], [0.16, 13.03, 36.4], [3.1, 11.92, 36.59], [1.61, 10.83, 33.87], [1.62, 0.91, 33.76], [0.15, 13.05, 31.1], [3.09, 11.94, 31.1], [1.65, 10.88, 28.47], [1.7, 1.02, 28.48], [0.13, 13.06, 26.12], [3.01, 11.85, 25.67]], "largest_force_eV_per_A": 0.047}, "notes_on_the_results": {"warnings": ["The interface has rearranged, moving an atom of Cl in KCl by 1.8 Å. The work includes that, and another search could end elsewhere."]}, "run_times": ["structure search with the learned potential PET-MAD and D3 (132 atoms): 117 s on 16 vCPUs (Intel Xeon).", "r²SCAN+rVV10 potentials and edges of a bulk crystal in our DFT code (2 atoms): 8 s on 16 vCPUs (AMD EPYC).", "HSE06 band edges of a bulk crystal in our DFT code (2 atoms): 7 s on 16 vCPUs (AMD EPYC).", "r²SCAN+rVV10 relaxation of a slab in our DFT code, 3 runs (60 to 132 atoms): 29 to 297 s each on 16 vCPUs (AMD EPYC).", "r²SCAN+rVV10 single point of a slab in our DFT code, 3 runs (60 to 132 atoms): 84 to 352 s each on 16 vCPUs (AMD EPYC, Intel Xeon)."]}